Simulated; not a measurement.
{"formula": "PdAuSe4", "space_group": "P2/m", "property": "plasma frequency and Fermi velocity", "method": {"name": "r²SCAN", "program": "The DFT code and BoltzTraP2 26.3.1", "known_error": "In our tests on 28 metals, its plasma frequencies missed the measured ones by 13% in the median and were mostly too high, most of all in the magnets Fe and FeSn, at 1.7 and 2.6 times the measured."}, "notes": ["BoltzTraP2 interpolated the bands from 420 irreducible k-points. The sums over the Fermi surface are at 300 K, without spin–orbit coupling. The plasma frequency is Drude's, unscreened. All electrons are taken to have one mean free path λ, which isn't calculated. Correlations that make electrons heavier are left out."], "structure": {"cell": {"a": 4.983, "b": 3.775, "c": 7.233, "beta": 90.93}, "sites": [["Pd", "1a", 0, 0, 0], ["Au", "1f", 0, 0.5, 0.5], ["Se", "2m", 0.21, 0, 0.3225], ["Se", "2n", 0.316, 0.5, 0.8959]], "relaxed_in": "r²SCAN", "starting_structure": "a guess, made by putting other elements into another crystal's structure, and relaxing or resizing it with learned potentials"}, "values": {"plasma_frequency_eV": 3.36, "rms_fermi_velocity_1e5_m_per_s": 4.68, "resistivity_times_mean_free_path_1e-16_ohm_m2": 21.9, "lowest_plasma_frequency_eV": 2.56, "highest_plasma_frequency_eV": 3.73, "resistivity_times_mean_free_path_along_best_axis_1e-16_ohm_m2": 18.0, "resistivity_times_mean_free_path_along_worst_axis_1e-16_ohm_m2": 33.1}, "ground_state": {"method": "r²SCAN", "program": "dft", "energy_above_hull_meV_per_atom": 3, "magnetic_order": "none"}, "notes_on_the_results": {"notes": ["The plasma frequency is 3.73 eV at 18° from a, 3.67 along b and 2.56 at 18° from the normal to the ab plane, with a root mean square of 3.36. On their own k-mesh, these sums have 0.45 states per eV and atom at the Fermi level.", "The resistivity times λ is 18.0 × 10⁻¹⁶ Ω m² at 17° from a, 19.6 along b and 33.1 at 17° from the normal to the ab plane, with a harmonic mean of 21.9."]}, "run_times": {"this_property": ["r²SCAN single point with band energies (6 atoms, 336 k-points, bands at 155 k-points): 29 s on 4 vCPUs (AMD EPYC).", "r²SCAN single point with band energies, 2 runs (6 atoms, 336 k-points): 15 s (bands at 420 k-points) and 16 s (bands at 320 k-points) on 16 vCPUs (AMD EPYC).", "BoltzTraP2, band interpolation and Boltzmann transport, 2 runs (6 atoms, 4 bands): 4 s (155 irreducible k-points) and 4 s (420 irreducible k-points) on 4 vCPUs (AMD EPYC).", "Together these used 11 vCPU-minutes."]}}